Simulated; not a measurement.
{"formula": "Bi7Sb3", "space_group": "R3m", "property": "plasma frequency and Fermi velocity", "method": {"name": "r²SCAN+rVV10", "program": "The DFT code and BoltzTraP2 26.3.1", "known_error": "In our tests on 28 metals, its plasma frequencies missed the measured ones by 13% in the median and were mostly too high, most of all in the magnets Fe and FeSn, at 1.7 and 2.6 times the measured."}, "notes": ["The sums over the Fermi surface are at 300 K, without spin–orbit coupling. The plasma frequency is Drude's, unscreened. All electrons are taken to have one mean free path λ, which isn't calculated. Correlations that make electrons heavier are left out."], "caution": "Some of these results are doubtful; see the notes after them.", "values": {"plasma_frequency_eV": 1.84, "rms_fermi_velocity_1e5_m_per_s": 7.36, "resistivity_times_mean_free_path_1e-16_ohm_m2": 112, "lowest_plasma_frequency_eV": 1.83, "highest_plasma_frequency_eV": 1.85, "resistivity_times_mean_free_path_along_best_axis_1e-16_ohm_m2": 106, "resistivity_times_mean_free_path_along_worst_axis_1e-16_ohm_m2": 115}, "structure": {"cell": {"a": 4.466, "c": 59.379}, "sites": [["Bi", "3a", 0, 0, 0], ["Bi", "3a", 0, 0, 0.0924], ["Bi", "3a", 0, 0, 0.1994], ["Bi", "3a", 0, 0, 0.292], ["Bi", "3a", 0, 0, 0.5978], ["Bi", "3a", 0, 0, 0.6943], ["Bi", "3a", 0, 0, 0.8009], ["Sb", "3a", 0, 0, 0.3998], ["Sb", "3a", 0, 0, 0.4935], ["Sb", "3a", 0, 0, 0.892]], "relaxed_in": "r²SCAN+rVV10", "starting_structure": "a guess, made by putting other elements into another crystal's structure, and relaxing or resizing it with learned potentials"}, "ground_state": {"method": "r²SCAN+rVV10", "program": "dft", "energy_above_hull_meV_per_atom": 12, "magnetic_order": "none"}, "notes_on_the_results": {"notes": ["The plasma frequency is 1.83 eV in the ab plane and 1.85 along c, with a root mean square of 1.84. On their own k-mesh, these sums have 0.081 states per eV and atom at the Fermi level.", "The resistivity times λ is 115 × 10⁻¹⁶ Ω m² in the ab plane and 106 along c, with a harmonic mean of 112.", "A check of the slopes at some points suggests that the interpolation makes the plasma frequency about 4% too low."]}, "run_times": {"this_property": ["r²SCAN+rVV10 single point with band energies, 20 runs (10 atoms, 169 k-points): from 9 s (bands at 30 k-points) to 3.6 min (bands at 2,100 k-points) on 16 vCPUs (AMD EPYC), summing to 35 min.", "BoltzTraP2, band interpolation and Boltzmann transport, 5 runs (10 atoms): from 2 s (6 bands, 30 irreducible k-points) to 13 s (6 bands, 1,403 irreducible k-points) on 4 vCPUs (Intel Xeon), summing to 30 s.", "BoltzTraP2, band interpolation and Boltzmann transport, 2 runs (10 atoms, 6 bands): 71 s (4,318 irreducible k-points) and 11 min (12,604 irreducible k-points) on 32 vCPUs.", "Together these used 16 vCPU-hours."]}}